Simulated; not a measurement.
{"series": "Thermal ALD on Ru(0001) from Ru3(CO)12", "what_changes": "the co-reactant", "about": "These values are gathered from the members' own records, and the series may have further members that aren't given here. A pair of members is compared in the methods that have both. The methods disagree on it if two put it in opposite orders, each by more than any stated margin, and it's otherwise too close to tell if one is within that margin. Signs are counted likewise. A percentage is null where the mean size is within the margin. Agreement between methods doesn't show that they're right.", "quantities": [{"quantity": "the lowest temperature at which the film grows, limited or not, in K", "methods_and_checks": ["Our own mean-field simulations of thermal ALD on one face of the film, every 25 °C from 50 to 650 °C, with rate constants from plane-wave DFT: rev-vdW-DF2's structures and vibrations, and each functional's single points. Doses are 10 Pa of the precursor for 2 s and 100 Pa of each co-reactant for 10 s. optB88-vdW is close kin to rev-vdW-DF2, and RPBE has no dispersion, which can give a molecule a false barrier to landing. The model has only the film's own surface and buries free carbon only where a quantity says so, so it can miss the decomposition that ends a real window. It assumes that by-products never return, so that an uphill cycle can run, that a dose of Si or B limits itself, and that just one layer of a compound film can react in a cycle, and mixes freely. It also assumes that H and a co-reactant's own species don't crowd the precursor's, though in DFT's layers they do. Many windows rest on that, so a note gives rev-vdW-DF2's value with shared crowding where it differs. Each cycle has its own list of steps, whose choice can change a carbon-bearing precursor's growth hundreds of times, and decide whether there is any. A full layer can jam, since a step's products need their whole size in it, which can give a false lack of growth. Growth can be very sensitive to those sizes: making one residue 7% smaller cut one cycle's a hundredfold, and giving fragments that differ only in H their own sizes, in place of one, moved some onsets by over 200 K, in several functionals alike. Growth counts as the film's where it's near its composition, the precursor doesn't go on depositing with its residues, and no one foreign solid stays favoured, with over one atom a nm² of its foreign elements on the face, through all the doses (in unlimited growth, the precursor's) of the last cycle, or of most of the last ones where they swing. One usually is after some dose, so a real film may be impure. Growth doesn't count as self-limited where a longer dose of the precursor, or of a co-reactant with Al or Zn, was found to raise the deposit steeply, to several layers. All four functionals put every checked deposition from a halide, a carbonyl or RuO4 too far uphill, by about half of its enthalpy's mean size, so a lack of growth, or etching, may be false even where they agree. This model missed our pass mark against published processes (70% of each outcome right, and temperatures within 50 K, better than guessing their median and 75% in order). So did an earlier version, whose cases guided its changes. It ran at its own doses, on flat faces, and is fitted to no case, but wasn't built blind to any. Growth counted, self-limited or not, at any temperature that the paper tried, unless one foreign solid stayed favoured. The figures are rev-vdW-DF2's. Its new cases are too few for a pass. Of 6 processes that grew the metal, it grew it in 3, but all of those are just old cases with one more dose. In 6 that grew an oxide or a nitride, it grew no metal, but nothing else either. For 7 precursors, its temperatures of decomposition were a mean 219 K from the published ones (42% of the absolute temperature; +162 K with its sign), or 120 K (23%; +40 K) if their carbon can become graphite, against 85 K for guessing their median. Many of the published ones are only upper bounds, and one is disputed. On the old cases, which are no test of the changes, it grew the metal in 19 of the 24 that did (RPBE in 4, and rev-vdW-DF2 in 2 if every adsorbate crowds every other), and wrongly in 3 of the 11 that didn't. It was off by 78 K (16%; +58 K) in 18 lowest reported temperatures of growth, against 47 K for guessing, and by 267 K (50%; +255 K) in 8 of decomposition, or 126 K (24%; +37 K) with graphite, against 86 K. Temperatures outside 50 to 650 °C count as those ends, and without graphite 9 of the 15 precursors didn't decompose below 650 °C. Most of the processes that grew the metal burn the ligands of Ru, Rh or Ir, and none confirms the model's growth from a chloride, or of a silicide or an aluminide. The model also missed our pass mark on published processes for Co, Cu, Ni, Pt, W and four nitrides, with no silicide or aluminide among them. They were listed beforehand, but the model was then changed after runs on closely related cycles, and a few weren't calculated. In rev-vdW-DF2 it grew the metal in 13 of 15 that did (7 if every adsorbate crowds every other, and 4 in RPBE), though two of those were only a Cu precursor's own decomposition. The count stayed at 13 until more of nitrogen's steps were added, which made it 14, but that came after these results had been seen, so the gain is no test. It grew the metal in just 2 of 12 more that had been set aside as poorer tests. It grew a conducting nitride in 2 of 10 that did, and only from 450 °C. Of 28 that gave an oxide, another nitride or nothing, it wrongly grew the conductor in 11 (4 with that crowding), and nothing in 14. With O₂ or O₃ as the only co-reactant, all 12 processes of Co, Cu, Ni and W really gave oxides, but it gave the metal in 7. It was off by a mean 122 K (23% of the absolute temperature; +89 K with its sign) in 11 lowest reported temperatures of growth, most of all on the nitrides, against 79 K for guessing their median. In 11 temperatures of decomposition, many only bounds and none on Cu or Ni, it was off by 264 K (51%; +264 K), or 135 K (26%; +84 K) with graphite, against 66 K. Those figures count as 650 °C the 2 that didn't grow below that, and the 7 that didn't decompose (1 with graphite)."], "members": [{"member": "(CH3)2NNH2", "note": "None up to 923 K in rev-vdW-DF2, r²SCAN+rVV10 and optB88-vdW. With shared crowding, 548 K. The cycles already deposit from 373 K in rev-vdW-DF2 (solid C), 423 K in r²SCAN+rVV10 (solid C), 373 K in optB88-vdW (solid C) and 323 K in RPBE (solid C), and only the favouring of that solid keeps this from counting. How much of it would form wasn't calculated. The precursor's carbon has no sink in the model's main runs, so any that stays shuts the face, and limits the growth by assumption. A lack of deposition by the precursor alone, or a window's upper end, is therefore no sign that it's stable. In the other limit, if its carbon can also become graphite with no barrier, which may be too easy, the precursor alone first goes on depositing at 100 °C in rev-vdW-DF2. Only bare C atoms and chains become graphite, so any other fragments can jam the face, and delay that by over 100 K.", "RPBE": 648.0}, {"member": "(CH3)3CNH2", "note": "None up to 923 K in rev-vdW-DF2, r²SCAN+rVV10 and optB88-vdW. Perhaps lower in RPBE. With shared crowding, 348 K. The cycles already deposit from 348 K in rev-vdW-DF2 (solid C), 398 K in r²SCAN+rVV10 (solid C) and 348 K in optB88-vdW (solid C), and only the favouring of that solid keeps this from counting. How much of it would form wasn't calculated. The precursor's carbon has no sink in the model's main runs, so any that stays shuts the face, and limits the growth by assumption. A lack of deposition by the precursor alone, or a window's upper end, is therefore no sign that it's stable. In the other limit, if its carbon can also become graphite with no barrier, which may be too easy, the precursor alone first goes on depositing at 100 °C in rev-vdW-DF2. Only bare C atoms and chains become graphite, so any other fragments can jam the face, and delay that by over 100 K. At 225 °C in optB88-vdW the cycles don't settle, but swing, and their mean is given. Such swings need the model's uniform layer, and may not be real.", "RPBE": 323.0}, {"member": "CH3CH(CH3)OH", "note": "None up to 923 K in r²SCAN+rVV10 and optB88-vdW. Perhaps lower in RPBE. The cycles already deposit from 398 K in r²SCAN+rVV10 (solid C) and 348 K in optB88-vdW (solid C), and only the favouring of that solid keeps this from counting. How much of it would form wasn't calculated. The precursor's carbon has no sink in the model's main runs, so any that stays shuts the face, and limits the growth by assumption. A lack of deposition by the precursor alone, or a window's upper end, is therefore no sign that it's stable. In the other limit, if its carbon can also become graphite with no barrier, which may be too easy, the precursor alone first goes on depositing at 100 °C in rev-vdW-DF2. Only bare C atoms and chains become graphite, so any other fragments can jam the face, and delay that by over 100 K. At 200 °C in optB88-vdW the cycles don't settle, but swing, and their mean is given. Such swings need the model's uniform layer, and may not be real.", "rev-vdW-DF2": 348.0, "RPBE": 323.0}, {"member": "CH3CH2I and then H2", "note": "None up to 923 K in rev-vdW-DF2, r²SCAN+rVV10 and optB88-vdW. With shared crowding, 498 K. The cycles already deposit from 348 K in rev-vdW-DF2 (solid C), 373 K in r²SCAN+rVV10 (solid C), 348 K in optB88-vdW (solid C) and 323 K in RPBE (solid C), and only the favouring of that solid keeps this from counting. How much of it would form wasn't calculated. The precursor's carbon has no sink in the model's main runs, so any that stays shuts the face, and limits the growth by assumption. A lack of deposition by the precursor alone, or a window's upper end, is therefore no sign that it's stable. In the other limit, if its carbon can also become graphite with no barrier, which may be too easy, the precursor alone first goes on depositing at 100 °C in rev-vdW-DF2. Only bare C atoms and chains become graphite, so any other fragments can jam the face, and delay that by over 100 K.", "RPBE": 923.0}, {"member": "CH3CH2OH", "note": "None up to 923 K in rev-vdW-DF2, r²SCAN+rVV10 and optB88-vdW. Perhaps lower in RPBE. With shared crowding, 348 K. The cycles already deposit from 348 K in rev-vdW-DF2 (solid C), 398 K in r²SCAN+rVV10 (solid C) and 348 K in optB88-vdW (solid C), and only the favouring of that solid keeps this from counting. How much of it would form wasn't calculated. The precursor's carbon has no sink in the model's main runs, so any that stays shuts the face, and limits the growth by assumption. A lack of deposition by the precursor alone, or a window's upper end, is therefore no sign that it's stable. In the other limit, if its carbon can also become graphite with no barrier, which may be too easy, the precursor alone first goes on depositing at 100 °C in rev-vdW-DF2. Only bare C atoms and chains become graphite, so any other fragments can jam the face, and delay that by over 100 K. At 200 to 225 °C in optB88-vdW the cycles don't settle, but swing, and their mean is given. Such swings need the model's uniform layer, and may not be real.", "RPBE": 323.0}, {"member": "CH3OH", "note": "None up to 923 K in rev-vdW-DF2, r²SCAN+rVV10 and optB88-vdW. Perhaps lower in RPBE. With shared crowding, 348 K. The cycles already deposit from 348 K in rev-vdW-DF2 (solid C), 398 K in r²SCAN+rVV10 (solid C) and 348 K in optB88-vdW (solid C), and only the favouring of that solid keeps this from counting. How much of it would form wasn't calculated. The precursor's carbon has no sink in the model's main runs, so any that stays shuts the face, and limits the growth by assumption. A lack of deposition by the precursor alone, or a window's upper end, is therefore no sign that it's stable. In the other limit, if its carbon can also become graphite with no barrier, which may be too easy, the precursor alone first goes on depositing at 100 °C in rev-vdW-DF2. Only bare C atoms and chains become graphite, so any other fragments can jam the face, and delay that by over 100 K.", "RPBE": 323.0}, {"member": "H2", "note": "Perhaps lower in RPBE. The precursor's carbon has no sink in the model's main runs, so any that stays shuts the face, and limits the growth by assumption. A lack of deposition by the precursor alone, or a window's upper end, is therefore no sign that it's stable. In the other limit, if its carbon can also become graphite with no barrier, which may be too easy, the precursor alone first goes on depositing at 100 °C in rev-vdW-DF2. Only bare C atoms and chains become graphite, so any other fragments can jam the face, and delay that by over 100 K.", "rev-vdW-DF2": 348.0, "r²SCAN+rVV10": 398.0, "optB88-vdW": 348.0, "RPBE": 323.0}, {"member": "H2O", "note": "Perhaps lower in RPBE. The precursor's carbon has no sink in the model's main runs, so any that stays shuts the face, and limits the growth by assumption. A lack of deposition by the precursor alone, or a window's upper end, is therefore no sign that it's stable. In the other limit, if its carbon can also become graphite with no barrier, which may be too easy, the precursor alone first goes on depositing at 100 °C in rev-vdW-DF2. Only bare C atoms and chains become graphite, so any other fragments can jam the face, and delay that by over 100 K.", "rev-vdW-DF2": 348.0, "r²SCAN+rVV10": 398.0, "optB88-vdW": 348.0, "RPBE": 323.0}, {"member": "HCHO", "note": "None up to 923 K in rev-vdW-DF2, r²SCAN+rVV10 and optB88-vdW. Perhaps lower in RPBE. With shared crowding, 373 K. The cycles already deposit from 373 K in rev-vdW-DF2 (solid C), 398 K in r²SCAN+rVV10 (solid C) and 348 K in optB88-vdW (solid C), and only the favouring of that solid keeps this from counting. How much of it would form wasn't calculated. The precursor's carbon has no sink in the model's main runs, so any that stays shuts the face, and limits the growth by assumption. A lack of deposition by the precursor alone, or a window's upper end, is therefore no sign that it's stable. In the other limit, if its carbon can also become graphite with no barrier, which may be too easy, the precursor alone first goes on depositing at 100 °C in rev-vdW-DF2. Only bare C atoms and chains become graphite, so any other fragments can jam the face, and delay that by over 100 K.", "RPBE": 323.0}, {"member": "HCOOH", "note": "Perhaps lower in RPBE. The cycles already deposit from 348 K in optB88-vdW (solid C), and only the favouring of that solid keeps this from counting. How much of it would form wasn't calculated. The precursor's carbon has no sink in the model's main runs, so any that stays shuts the face, and limits the growth by assumption. A lack of deposition by the precursor alone, or a window's upper end, is therefore no sign that it's stable. In the other limit, if its carbon can also become graphite with no barrier, which may be too easy, the precursor alone first goes on depositing at 100 °C in rev-vdW-DF2. Only bare C atoms and chains become graphite, so any other fragments can jam the face, and delay that by over 100 K.", "rev-vdW-DF2": 348.0, "r²SCAN+rVV10": 373.0, "optB88-vdW": 598.0, "RPBE": 323.0}, {"member": "HI and then H2", "note": "Perhaps lower in RPBE. The precursor's carbon has no sink in the model's main runs, so any that stays shuts the face, and limits the growth by assumption. A lack of deposition by the precursor alone, or a window's upper end, is therefore no sign that it's stable. In the other limit, if its carbon can also become graphite with no barrier, which may be too easy, the precursor alone first goes on depositing at 100 °C in rev-vdW-DF2. Only bare C atoms and chains become graphite, so any other fragments can jam the face, and delay that by over 100 K.", "rev-vdW-DF2": 348.0, "r²SCAN+rVV10": 373.0, "optB88-vdW": 348.0, "RPBE": 323.0}, {"member": "N2H4", "note": "Perhaps lower in RPBE. With shared crowding, 498 K. The precursor's carbon has no sink in the model's main runs, so any that stays shuts the face, and limits the growth by assumption. A lack of deposition by the precursor alone, or a window's upper end, is therefore no sign that it's stable. In the other limit, if its carbon can also become graphite with no barrier, which may be too easy, the precursor alone first goes on depositing at 100 °C in rev-vdW-DF2. Only bare C atoms and chains become graphite, so any other fragments can jam the face, and delay that by over 100 K.", "rev-vdW-DF2": 348.0, "r²SCAN+rVV10": 398.0, "optB88-vdW": 348.0, "RPBE": 323.0}, {"member": "N2O", "note": "Perhaps lower in rev-vdW-DF2, optB88-vdW and RPBE. With shared crowding, 398 K. The precursor's carbon has no sink in the model's main runs, so any that stays shuts the face, and limits the growth by assumption. A lack of deposition by the precursor alone, or a window's upper end, is therefore no sign that it's stable. In the other limit, if its carbon can also become graphite with no barrier, which may be too easy, the precursor alone first goes on depositing at 100 °C in rev-vdW-DF2. Only bare C atoms and chains become graphite, so any other fragments can jam the face, and delay that by over 100 K.", "rev-vdW-DF2": 323.0, "r²SCAN+rVV10": 373.0, "optB88-vdW": 323.0, "RPBE": 323.0}, {"member": "NH3", "note": "Perhaps lower in RPBE. The precursor's carbon has no sink in the model's main runs, so any that stays shuts the face, and limits the growth by assumption. A lack of deposition by the precursor alone, or a window's upper end, is therefore no sign that it's stable. In the other limit, if its carbon can also become graphite with no barrier, which may be too easy, the precursor alone first goes on depositing at 100 °C in rev-vdW-DF2. Only bare C atoms and chains become graphite, so any other fragments can jam the face, and delay that by over 100 K.", "rev-vdW-DF2": 348.0, "r²SCAN+rVV10": 398.0, "optB88-vdW": 348.0, "RPBE": 323.0}, {"member": "NH3 and then H2", "note": "Perhaps lower in RPBE. The precursor's carbon has no sink in the model's main runs, so any that stays shuts the face, and limits the growth by assumption. A lack of deposition by the precursor alone, or a window's upper end, is therefore no sign that it's stable. In the other limit, if its carbon can also become graphite with no barrier, which may be too easy, the precursor alone first goes on depositing at 100 °C in rev-vdW-DF2. Only bare C atoms and chains become graphite, so any other fragments can jam the face, and delay that by over 100 K.", "rev-vdW-DF2": 348.0, "r²SCAN+rVV10": 373.0, "optB88-vdW": 348.0, "RPBE": 323.0}, {"member": "O2", "note": "Perhaps lower in rev-vdW-DF2 and RPBE. With shared crowding, none. The cycles already deposit from 323 K in r²SCAN+rVV10 (solid RuO2) and 323 K in optB88-vdW (solid RuO2), and only the favouring of that solid keeps this from counting. How much of it would form wasn't calculated. At 75 °C rev-vdW-DF2 favours solid RuO2 after O2, by 0.86 eV an atom. The model keeps such atoms on top, for another dose to remove, so a real film may be less pure, or that solid. The precursor's carbon has no sink in the model's main runs, so any that stays shuts the face, and limits the growth by assumption. A lack of deposition by the precursor alone, or a window's upper end, is therefore no sign that it's stable. In the other limit, if its carbon can also become graphite with no barrier, which may be too easy, the precursor alone first goes on depositing at 100 °C in rev-vdW-DF2. Only bare C atoms and chains become graphite, so any other fragments can jam the face, and delay that by over 100 K. RuO2 leaves as fast as its vapour pressure in the model allows at 500 °C in RPBE. That rate is an upper bound, and the pressure can be several powers of ten off, so any etching, onset or end of growth there is unsure.", "rev-vdW-DF2": 323.0, "r²SCAN+rVV10": 373.0, "optB88-vdW": 348.0, "RPBE": 323.0}, {"member": "O2 and then CH3OH", "note": "Perhaps lower in rev-vdW-DF2, optB88-vdW and RPBE. With shared crowding, none. The cycles already deposit from 323 K in r²SCAN+rVV10 (solid RuO2), and only the favouring of that solid keeps this from counting. How much of it would form wasn't calculated. At 75 °C rev-vdW-DF2 favours solid RuO2 after O2, by 0.86 eV an atom. The model keeps such atoms on top, for another dose to remove, so a real film may be less pure, or that solid. The precursor's carbon has no sink in the model's main runs, so any that stays shuts the face, and limits the growth by assumption. A lack of deposition by the precursor alone, or a window's upper end, is therefore no sign that it's stable. In the other limit, if its carbon can also become graphite with no barrier, which may be too easy, the precursor alone first goes on depositing at 100 °C in rev-vdW-DF2. Only bare C atoms and chains become graphite, so any other fragments can jam the face, and delay that by over 100 K. RuO2 leaves as fast as its vapour pressure in the model allows at 500 °C in RPBE. That rate is an upper bound, and the pressure can be several powers of ten off, so any etching, onset or end of growth there is unsure.", "rev-vdW-DF2": 323.0, "r²SCAN+rVV10": 348.0, "optB88-vdW": 323.0, "RPBE": 323.0}, {"member": "O2 and then H2", "note": "Perhaps lower in rev-vdW-DF2 and RPBE. With shared crowding, 648 K. The cycles already deposit from 323 K in r²SCAN+rVV10 (solid RuO2) and 323 K in optB88-vdW (solid RuO2), and only the favouring of that solid keeps this from counting. How much of it would form wasn't calculated. At 75 °C rev-vdW-DF2 favours solid RuO2 after O2, by 0.86 eV an atom; and RuO2 after H2, by 0.69 eV an atom. The model keeps such atoms on top, for another dose to remove, so a real film may be less pure, or that solid. The precursor's carbon has no sink in the model's main runs, so any that stays shuts the face, and limits the growth by assumption. A lack of deposition by the precursor alone, or a window's upper end, is therefore no sign that it's stable. In the other limit, if its carbon can also become graphite with no barrier, which may be too easy, the precursor alone first goes on depositing at 100 °C in rev-vdW-DF2. Only bare C atoms and chains become graphite, so any other fragments can jam the face, and delay that by over 100 K. RuO2 leaves as fast as its vapour pressure in the model allows at 500 °C in RPBE. That rate is an upper bound, and the pressure can be several powers of ten off, so any etching, onset or end of growth there is unsure.", "rev-vdW-DF2": 323.0, "r²SCAN+rVV10": 373.0, "optB88-vdW": 348.0, "RPBE": 323.0}, {"member": "O2 and then NH3", "note": "Perhaps lower in rev-vdW-DF2 and RPBE. With shared crowding, none. The cycles already deposit from 323 K in r²SCAN+rVV10 (solid RuO2) and 323 K in optB88-vdW (solid RuO2), and only the favouring of that solid keeps this from counting. How much of it would form wasn't calculated. At 75 °C rev-vdW-DF2 favours solid RuO2 after O2, by 0.86 eV an atom; and RuO2 after NH3, by 0.71 eV an atom. The model keeps such atoms on top, for another dose to remove, so a real film may be less pure, or that solid. The precursor's carbon has no sink in the model's main runs, so any that stays shuts the face, and limits the growth by assumption. A lack of deposition by the precursor alone, or a window's upper end, is therefore no sign that it's stable. In the other limit, if its carbon can also become graphite with no barrier, which may be too easy, the precursor alone first goes on depositing at 100 °C in rev-vdW-DF2. Only bare C atoms and chains become graphite, so any other fragments can jam the face, and delay that by over 100 K. RuO2 leaves as fast as its vapour pressure in the model allows at 500 °C in RPBE. That rate is an upper bound, and the pressure can be several powers of ten off, so any etching, onset or end of growth there is unsure.", "rev-vdW-DF2": 323.0, "r²SCAN+rVV10": 373.0, "optB88-vdW": 348.0, "RPBE": 323.0}, {"member": "O3", "note": "Perhaps lower in rev-vdW-DF2 and RPBE. With shared crowding, none. The cycles already deposit from 323 K in r²SCAN+rVV10 (solid RuO2) and 323 K in optB88-vdW (solid RuO2), and only the favouring of that solid keeps this from counting. How much of it would form wasn't calculated. At 75 °C rev-vdW-DF2 favours solid RuO2 after O3, by 0.95 eV an atom. The model keeps such atoms on top, for another dose to remove, so a real film may be less pure, or that solid. The precursor's carbon has no sink in the model's main runs, so any that stays shuts the face, and limits the growth by assumption. A lack of deposition by the precursor alone, or a window's upper end, is therefore no sign that it's stable. In the other limit, if its carbon can also become graphite with no barrier, which may be too easy, the precursor alone first goes on depositing at 100 °C in rev-vdW-DF2. Only bare C atoms and chains become graphite, so any other fragments can jam the face, and delay that by over 100 K.", "rev-vdW-DF2": 323.0, "r²SCAN+rVV10": 373.0, "optB88-vdW": 348.0, "RPBE": 323.0}, {"member": "O3 and then H2", "note": "Perhaps lower in rev-vdW-DF2 and RPBE. With shared crowding, 648 K. The cycles already deposit from 323 K in r²SCAN+rVV10 (solid RuO2) and 323 K in optB88-vdW (solid RuO2), and only the favouring of that solid keeps this from counting. How much of it would form wasn't calculated. At 75 °C rev-vdW-DF2 favours solid RuO2 after O3, by 0.95 eV an atom; and RuO2 after H2, by 0.69 eV an atom. The model keeps such atoms on top, for another dose to remove, so a real film may be less pure, or that solid. The precursor's carbon has no sink in the model's main runs, so any that stays shuts the face, and limits the growth by assumption. A lack of deposition by the precursor alone, or a window's upper end, is therefore no sign that it's stable. In the other limit, if its carbon can also become graphite with no barrier, which may be too easy, the precursor alone first goes on depositing at 100 °C in rev-vdW-DF2. Only bare C atoms and chains become graphite, so any other fragments can jam the face, and delay that by over 100 K.", "rev-vdW-DF2": 323.0, "r²SCAN+rVV10": 373.0, "optB88-vdW": 348.0, "RPBE": 323.0}, {"member": "chd", "note": "None up to 923 K in r²SCAN+rVV10 and optB88-vdW. Perhaps lower in RPBE. In r²SCAN+rVV10 and optB88-vdW it may lie at a temperature above 673 K whose equations couldn't be integrated. The cycles already deposit from 398 K in r²SCAN+rVV10 (solid C) and 348 K in optB88-vdW (solid C), and only the favouring of that solid keeps this from counting. How much of it would form wasn't calculated. The precursor's carbon has no sink in the model's main runs, so any that stays shuts the face, and limits the growth by assumption. A lack of deposition by the precursor alone, or a window's upper end, is therefore no sign that it's stable. In the other limit, if its carbon can also become graphite with no barrier, which may be too easy, the precursor alone first goes on depositing at 100 °C in rev-vdW-DF2. Only bare C atoms and chains become graphite, so any other fragments can jam the face, and delay that by over 100 K. ", "rev-vdW-DF2": 348.0, "RPBE": 323.0}], "agreement": {"margin": 25.0, "all methods but RPBE": {"on_each_member's_sign": {"agree": 14, "disagree": 0}, "on_each_pair's_order": {"agree": 0, "disagree": 0, "too_close_to_tell": 91}}, "all methods": {"on_each_member's_sign": {"agree": 16, "disagree": 0}, "on_each_pair's_order": {"agree": 0, "disagree": 0, "too_close_to_tell": 120}}, "r²SCAN+rVV10 against rev-vdW-DF2": {"on_each_member's_sign": {"agree": 14, "disagree": 0}, "on_each_pair's_order": {"agree": 0, "disagree": 0, "too_close_to_tell": 91}, "mean_difference": 42.9, "mean_absolute_difference_as_percent_of_the_mean_size": 12.8, "mean_absolute_difference_in_changes_between_members_as_percent_of_their_mean_size": null}, "optB88-vdW against rev-vdW-DF2": {"on_each_member's_sign": {"agree": 14, "disagree": 0}, "on_each_pair's_order": {"agree": 0, "disagree": 0, "too_close_to_tell": 91}, "mean_difference": 26.8, "mean_absolute_difference_as_percent_of_the_mean_size": 8.0, "mean_absolute_difference_in_changes_between_members_as_percent_of_their_mean_size": null}, "RPBE against rev-vdW-DF2": {"on_each_member's_sign": {"agree": 16, "disagree": 0}, "on_each_pair's_order": {"agree": 0, "disagree": 0, "too_close_to_tell": 120}, "mean_difference": -14.1, "mean_absolute_difference_as_percent_of_the_mean_size": 4.2, "mean_absolute_difference_in_changes_between_members_as_percent_of_their_mean_size": null}}}, {"quantity": "the width of the film's window of self-limited growth up to 400 °C, in K (25 for each temperature in it)", "methods_and_checks": ["Our own mean-field simulations of thermal ALD on one face of the film, every 25 °C from 50 to 650 °C, with rate constants from plane-wave DFT: rev-vdW-DF2's structures and vibrations, and each functional's single points. Doses are 10 Pa of the precursor for 2 s and 100 Pa of each co-reactant for 10 s. optB88-vdW is close kin to rev-vdW-DF2, and RPBE has no dispersion, which can give a molecule a false barrier to landing. The model has only the film's own surface and buries free carbon only where a quantity says so, so it can miss the decomposition that ends a real window. It assumes that by-products never return, so that an uphill cycle can run, that a dose of Si or B limits itself, and that just one layer of a compound film can react in a cycle, and mixes freely. It also assumes that H and a co-reactant's own species don't crowd the precursor's, though in DFT's layers they do. Many windows rest on that, so a note gives rev-vdW-DF2's value with shared crowding where it differs. Each cycle has its own list of steps, whose choice can change a carbon-bearing precursor's growth hundreds of times, and decide whether there is any. A full layer can jam, since a step's products need their whole size in it, which can give a false lack of growth. Growth can be very sensitive to those sizes: making one residue 7% smaller cut one cycle's a hundredfold, and giving fragments that differ only in H their own sizes, in place of one, moved some onsets by over 200 K, in several functionals alike. Growth counts as the film's where it's near its composition, the precursor doesn't go on depositing with its residues, and no one foreign solid stays favoured, with over one atom a nm² of its foreign elements on the face, through all the doses (in unlimited growth, the precursor's) of the last cycle, or of most of the last ones where they swing. One usually is after some dose, so a real film may be impure. Growth doesn't count as self-limited where a longer dose of the precursor, or of a co-reactant with Al or Zn, was found to raise the deposit steeply, to several layers. All four functionals put every checked deposition from a halide, a carbonyl or RuO4 too far uphill, by about half of its enthalpy's mean size, so a lack of growth, or etching, may be false even where they agree. This model missed our pass mark against published processes (70% of each outcome right, and temperatures within 50 K, better than guessing their median and 75% in order). So did an earlier version, whose cases guided its changes. It ran at its own doses, on flat faces, and is fitted to no case, but wasn't built blind to any. Growth counted, self-limited or not, at any temperature that the paper tried, unless one foreign solid stayed favoured. The figures are rev-vdW-DF2's. Its new cases are too few for a pass. Of 6 processes that grew the metal, it grew it in 3, but all of those are just old cases with one more dose. In 6 that grew an oxide or a nitride, it grew no metal, but nothing else either. For 7 precursors, its temperatures of decomposition were a mean 219 K from the published ones (42% of the absolute temperature; +162 K with its sign), or 120 K (23%; +40 K) if their carbon can become graphite, against 85 K for guessing their median. Many of the published ones are only upper bounds, and one is disputed. On the old cases, which are no test of the changes, it grew the metal in 19 of the 24 that did (RPBE in 4, and rev-vdW-DF2 in 2 if every adsorbate crowds every other), and wrongly in 3 of the 11 that didn't. It was off by 78 K (16%; +58 K) in 18 lowest reported temperatures of growth, against 47 K for guessing, and by 267 K (50%; +255 K) in 8 of decomposition, or 126 K (24%; +37 K) with graphite, against 86 K. Temperatures outside 50 to 650 °C count as those ends, and without graphite 9 of the 15 precursors didn't decompose below 650 °C. Most of the processes that grew the metal burn the ligands of Ru, Rh or Ir, and none confirms the model's growth from a chloride, or of a silicide or an aluminide. The model also missed our pass mark on published processes for Co, Cu, Ni, Pt, W and four nitrides, with no silicide or aluminide among them. They were listed beforehand, but the model was then changed after runs on closely related cycles, and a few weren't calculated. In rev-vdW-DF2 it grew the metal in 13 of 15 that did (7 if every adsorbate crowds every other, and 4 in RPBE), though two of those were only a Cu precursor's own decomposition. The count stayed at 13 until more of nitrogen's steps were added, which made it 14, but that came after these results had been seen, so the gain is no test. It grew the metal in just 2 of 12 more that had been set aside as poorer tests. It grew a conducting nitride in 2 of 10 that did, and only from 450 °C. Of 28 that gave an oxide, another nitride or nothing, it wrongly grew the conductor in 11 (4 with that crowding), and nothing in 14. With O₂ or O₃ as the only co-reactant, all 12 processes of Co, Cu, Ni and W really gave oxides, but it gave the metal in 7. It was off by a mean 122 K (23% of the absolute temperature; +89 K with its sign) in 11 lowest reported temperatures of growth, most of all on the nitrides, against 79 K for guessing their median. In 11 temperatures of decomposition, many only bounds and none on Cu or Ni, it was off by 264 K (51%; +264 K), or 135 K (26%; +84 K) with graphite, against 66 K. Those figures count as 650 °C the 2 that didn't grow below that, and the 7 that didn't decompose (1 with graphite)."], "members": [{"member": "(CH3)2NNH2", "note": "The precursor's carbon has no sink in the model's main runs, so any that stays shuts the face, and limits the growth by assumption. A lack of deposition by the precursor alone, or a window's upper end, is therefore no sign that it's stable. In the other limit, if its carbon can also become graphite with no barrier, which may be too easy, the precursor alone first goes on depositing at 100 °C in rev-vdW-DF2. Only bare C atoms and chains become graphite, so any other fragments can jam the face, and delay that by over 100 K.", "rev-vdW-DF2": 0.0, "r²SCAN+rVV10": 0.0, "optB88-vdW": 0.0, "RPBE": 0.0}, {"member": "(CH3)3CNH2", "note": "The precursor's carbon has no sink in the model's main runs, so any that stays shuts the face, and limits the growth by assumption. A lack of deposition by the precursor alone, or a window's upper end, is therefore no sign that it's stable. In the other limit, if its carbon can also become graphite with no barrier, which may be too easy, the precursor alone first goes on depositing at 100 °C in rev-vdW-DF2. Only bare C atoms and chains become graphite, so any other fragments can jam the face, and delay that by over 100 K. At 225 °C in optB88-vdW the cycles don't settle, but swing, and their mean is given. Such swings need the model's uniform layer, and may not be real.", "rev-vdW-DF2": 0.0, "r²SCAN+rVV10": 0.0, "optB88-vdW": 0.0, "RPBE": 0.0}, {"member": "CH3CH(CH3)OH", "note": "The precursor's carbon has no sink in the model's main runs, so any that stays shuts the face, and limits the growth by assumption. A lack of deposition by the precursor alone, or a window's upper end, is therefore no sign that it's stable. In the other limit, if its carbon can also become graphite with no barrier, which may be too easy, the precursor alone first goes on depositing at 100 °C in rev-vdW-DF2. Only bare C atoms and chains become graphite, so any other fragments can jam the face, and delay that by over 100 K. At 200 °C in optB88-vdW the cycles don't settle, but swing, and their mean is given. Such swings need the model's uniform layer, and may not be real.", "rev-vdW-DF2": 0.0, "r²SCAN+rVV10": 0.0, "optB88-vdW": 0.0, "RPBE": 0.0}, {"member": "CH3CH2I and then H2", "note": "The precursor's carbon has no sink in the model's main runs, so any that stays shuts the face, and limits the growth by assumption. A lack of deposition by the precursor alone, or a window's upper end, is therefore no sign that it's stable. In the other limit, if its carbon can also become graphite with no barrier, which may be too easy, the precursor alone first goes on depositing at 100 °C in rev-vdW-DF2. Only bare C atoms and chains become graphite, so any other fragments can jam the face, and delay that by over 100 K.", "rev-vdW-DF2": 0.0, "r²SCAN+rVV10": 0.0, "optB88-vdW": 0.0, "RPBE": 0.0}, {"member": "CH3CH2OH", "note": "The precursor's carbon has no sink in the model's main runs, so any that stays shuts the face, and limits the growth by assumption. A lack of deposition by the precursor alone, or a window's upper end, is therefore no sign that it's stable. In the other limit, if its carbon can also become graphite with no barrier, which may be too easy, the precursor alone first goes on depositing at 100 °C in rev-vdW-DF2. Only bare C atoms and chains become graphite, so any other fragments can jam the face, and delay that by over 100 K. At 200 to 225 °C in optB88-vdW the cycles don't settle, but swing, and their mean is given. Such swings need the model's uniform layer, and may not be real.", "rev-vdW-DF2": 0.0, "r²SCAN+rVV10": 0.0, "optB88-vdW": 0.0, "RPBE": 0.0}, {"member": "CH3OH", "note": "The precursor's carbon has no sink in the model's main runs, so any that stays shuts the face, and limits the growth by assumption. A lack of deposition by the precursor alone, or a window's upper end, is therefore no sign that it's stable. In the other limit, if its carbon can also become graphite with no barrier, which may be too easy, the precursor alone first goes on depositing at 100 °C in rev-vdW-DF2. Only bare C atoms and chains become graphite, so any other fragments can jam the face, and delay that by over 100 K.", "rev-vdW-DF2": 0.0, "r²SCAN+rVV10": 0.0, "optB88-vdW": 0.0, "RPBE": 0.0}, {"member": "H2", "note": "The precursor's carbon has no sink in the model's main runs, so any that stays shuts the face, and limits the growth by assumption. A lack of deposition by the precursor alone, or a window's upper end, is therefore no sign that it's stable. In the other limit, if its carbon can also become graphite with no barrier, which may be too easy, the precursor alone first goes on depositing at 100 °C in rev-vdW-DF2. Only bare C atoms and chains become graphite, so any other fragments can jam the face, and delay that by over 100 K.", "rev-vdW-DF2": 0.0, "r²SCAN+rVV10": 0.0, "optB88-vdW": 0.0, "RPBE": 0.0}, {"member": "H2O", "note": "The precursor's carbon has no sink in the model's main runs, so any that stays shuts the face, and limits the growth by assumption. A lack of deposition by the precursor alone, or a window's upper end, is therefore no sign that it's stable. In the other limit, if its carbon can also become graphite with no barrier, which may be too easy, the precursor alone first goes on depositing at 100 °C in rev-vdW-DF2. Only bare C atoms and chains become graphite, so any other fragments can jam the face, and delay that by over 100 K.", "rev-vdW-DF2": 0.0, "r²SCAN+rVV10": 0.0, "optB88-vdW": 0.0, "RPBE": 0.0}, {"member": "HCHO", "note": "The precursor's carbon has no sink in the model's main runs, so any that stays shuts the face, and limits the growth by assumption. A lack of deposition by the precursor alone, or a window's upper end, is therefore no sign that it's stable. In the other limit, if its carbon can also become graphite with no barrier, which may be too easy, the precursor alone first goes on depositing at 100 °C in rev-vdW-DF2. Only bare C atoms and chains become graphite, so any other fragments can jam the face, and delay that by over 100 K.", "rev-vdW-DF2": 0.0, "r²SCAN+rVV10": 0.0, "optB88-vdW": 0.0, "RPBE": 0.0}, {"member": "HCOOH", "note": "The precursor's carbon has no sink in the model's main runs, so any that stays shuts the face, and limits the growth by assumption. A lack of deposition by the precursor alone, or a window's upper end, is therefore no sign that it's stable. In the other limit, if its carbon can also become graphite with no barrier, which may be too easy, the precursor alone first goes on depositing at 100 °C in rev-vdW-DF2. Only bare C atoms and chains become graphite, so any other fragments can jam the face, and delay that by over 100 K.", "rev-vdW-DF2": 0.0, "r²SCAN+rVV10": 0.0, "optB88-vdW": 0.0, "RPBE": 0.0}, {"member": "HI and then H2", "note": "The precursor's carbon has no sink in the model's main runs, so any that stays shuts the face, and limits the growth by assumption. A lack of deposition by the precursor alone, or a window's upper end, is therefore no sign that it's stable. In the other limit, if its carbon can also become graphite with no barrier, which may be too easy, the precursor alone first goes on depositing at 100 °C in rev-vdW-DF2. Only bare C atoms and chains become graphite, so any other fragments can jam the face, and delay that by over 100 K.", "rev-vdW-DF2": 0.0, "r²SCAN+rVV10": 25.0, "optB88-vdW": 0.0, "RPBE": 0.0}, {"member": "N2H4", "note": "The precursor's carbon has no sink in the model's main runs, so any that stays shuts the face, and limits the growth by assumption. A lack of deposition by the precursor alone, or a window's upper end, is therefore no sign that it's stable. In the other limit, if its carbon can also become graphite with no barrier, which may be too easy, the precursor alone first goes on depositing at 100 °C in rev-vdW-DF2. Only bare C atoms and chains become graphite, so any other fragments can jam the face, and delay that by over 100 K.", "rev-vdW-DF2": 0.0, "r²SCAN+rVV10": 0.0, "optB88-vdW": 0.0, "RPBE": 0.0}, {"member": "N2O", "note": "With shared crowding, 0 K. The precursor's carbon has no sink in the model's main runs, so any that stays shuts the face, and limits the growth by assumption. A lack of deposition by the precursor alone, or a window's upper end, is therefore no sign that it's stable. In the other limit, if its carbon can also become graphite with no barrier, which may be too easy, the precursor alone first goes on depositing at 100 °C in rev-vdW-DF2. Only bare C atoms and chains become graphite, so any other fragments can jam the face, and delay that by over 100 K.", "r²SCAN+rVV10": 25.0, "optB88-vdW": 25.0, "RPBE": 0.0}, {"member": "NH3", "note": "The precursor's carbon has no sink in the model's main runs, so any that stays shuts the face, and limits the growth by assumption. A lack of deposition by the precursor alone, or a window's upper end, is therefore no sign that it's stable. In the other limit, if its carbon can also become graphite with no barrier, which may be too easy, the precursor alone first goes on depositing at 100 °C in rev-vdW-DF2. Only bare C atoms and chains become graphite, so any other fragments can jam the face, and delay that by over 100 K.", "rev-vdW-DF2": 0.0, "r²SCAN+rVV10": 0.0, "optB88-vdW": 0.0, "RPBE": 0.0}, {"member": "NH3 and then H2", "note": "The precursor's carbon has no sink in the model's main runs, so any that stays shuts the face, and limits the growth by assumption. A lack of deposition by the precursor alone, or a window's upper end, is therefore no sign that it's stable. In the other limit, if its carbon can also become graphite with no barrier, which may be too easy, the precursor alone first goes on depositing at 100 °C in rev-vdW-DF2. Only bare C atoms and chains become graphite, so any other fragments can jam the face, and delay that by over 100 K.", "rev-vdW-DF2": 0.0, "r²SCAN+rVV10": 25.0, "optB88-vdW": 0.0, "RPBE": 0.0}, {"member": "O2", "note": "With shared crowding, 0 K. At 75 °C rev-vdW-DF2 favours solid RuO2 after O2, by 0.86 eV an atom. The model keeps such atoms on top, for another dose to remove, so a real film may be less pure, or that solid. The precursor's carbon has no sink in the model's main runs, so any that stays shuts the face, and limits the growth by assumption. A lack of deposition by the precursor alone, or a window's upper end, is therefore no sign that it's stable. In the other limit, if its carbon can also become graphite with no barrier, which may be too easy, the precursor alone first goes on depositing at 100 °C in rev-vdW-DF2. Only bare C atoms and chains become graphite, so any other fragments can jam the face, and delay that by over 100 K. RuO2 leaves as fast as its vapour pressure in the model allows at 500 °C in RPBE. That rate is an upper bound, and the pressure can be several powers of ten off, so any etching, onset or end of growth there is unsure.", "optB88-vdW": 25.0, "RPBE": 0.0}, {"member": "O2 and then CH3OH", "note": "With shared crowding, 0 K. At 75 °C rev-vdW-DF2 favours solid RuO2 after O2, by 0.86 eV an atom. The model keeps such atoms on top, for another dose to remove, so a real film may be less pure, or that solid. The precursor's carbon has no sink in the model's main runs, so any that stays shuts the face, and limits the growth by assumption. A lack of deposition by the precursor alone, or a window's upper end, is therefore no sign that it's stable. In the other limit, if its carbon can also become graphite with no barrier, which may be too easy, the precursor alone first goes on depositing at 100 °C in rev-vdW-DF2. Only bare C atoms and chains become graphite, so any other fragments can jam the face, and delay that by over 100 K. RuO2 leaves as fast as its vapour pressure in the model allows at 500 °C in RPBE. That rate is an upper bound, and the pressure can be several powers of ten off, so any etching, onset or end of growth there is unsure.", "RPBE": 0.0}, {"member": "O2 and then H2", "note": "With shared crowding, 0 K. At 75 °C rev-vdW-DF2 favours solid RuO2 after O2, by 0.86 eV an atom; and RuO2 after H2, by 0.69 eV an atom. The model keeps such atoms on top, for another dose to remove, so a real film may be less pure, or that solid. The precursor's carbon has no sink in the model's main runs, so any that stays shuts the face, and limits the growth by assumption. A lack of deposition by the precursor alone, or a window's upper end, is therefore no sign that it's stable. In the other limit, if its carbon can also become graphite with no barrier, which may be too easy, the precursor alone first goes on depositing at 100 °C in rev-vdW-DF2. Only bare C atoms and chains become graphite, so any other fragments can jam the face, and delay that by over 100 K. RuO2 leaves as fast as its vapour pressure in the model allows at 500 °C in RPBE. That rate is an upper bound, and the pressure can be several powers of ten off, so any etching, onset or end of growth there is unsure.", "optB88-vdW": 25.0, "RPBE": 0.0}, {"member": "O2 and then NH3", "note": "With shared crowding, 0 K. At 75 °C rev-vdW-DF2 favours solid RuO2 after O2, by 0.86 eV an atom; and RuO2 after NH3, by 0.71 eV an atom. The model keeps such atoms on top, for another dose to remove, so a real film may be less pure, or that solid. The precursor's carbon has no sink in the model's main runs, so any that stays shuts the face, and limits the growth by assumption. A lack of deposition by the precursor alone, or a window's upper end, is therefore no sign that it's stable. In the other limit, if its carbon can also become graphite with no barrier, which may be too easy, the precursor alone first goes on depositing at 100 °C in rev-vdW-DF2. Only bare C atoms and chains become graphite, so any other fragments can jam the face, and delay that by over 100 K. RuO2 leaves as fast as its vapour pressure in the model allows at 500 °C in RPBE. That rate is an upper bound, and the pressure can be several powers of ten off, so any etching, onset or end of growth there is unsure.", "optB88-vdW": 25.0, "RPBE": 0.0}, {"member": "O3", "note": "With shared crowding, 0 K. At 75 °C rev-vdW-DF2 favours solid RuO2 after O3, by 0.95 eV an atom. The model keeps such atoms on top, for another dose to remove, so a real film may be less pure, or that solid. The precursor's carbon has no sink in the model's main runs, so any that stays shuts the face, and limits the growth by assumption. A lack of deposition by the precursor alone, or a window's upper end, is therefore no sign that it's stable. In the other limit, if its carbon can also become graphite with no barrier, which may be too easy, the precursor alone first goes on depositing at 100 °C in rev-vdW-DF2. Only bare C atoms and chains become graphite, so any other fragments can jam the face, and delay that by over 100 K.", "optB88-vdW": 25.0, "RPBE": 0.0}, {"member": "O3 and then H2", "note": "With shared crowding, 0 K. At 75 °C rev-vdW-DF2 favours solid RuO2 after O3, by 0.95 eV an atom; and RuO2 after H2, by 0.69 eV an atom. The model keeps such atoms on top, for another dose to remove, so a real film may be less pure, or that solid. The precursor's carbon has no sink in the model's main runs, so any that stays shuts the face, and limits the growth by assumption. A lack of deposition by the precursor alone, or a window's upper end, is therefore no sign that it's stable. In the other limit, if its carbon can also become graphite with no barrier, which may be too easy, the precursor alone first goes on depositing at 100 °C in rev-vdW-DF2. Only bare C atoms and chains become graphite, so any other fragments can jam the face, and delay that by over 100 K.", "optB88-vdW": 25.0, "RPBE": 0.0}, {"member": "chd", "note": "The precursor's carbon has no sink in the model's main runs, so any that stays shuts the face, and limits the growth by assumption. A lack of deposition by the precursor alone, or a window's upper end, is therefore no sign that it's stable. In the other limit, if its carbon can also become graphite with no barrier, which may be too easy, the precursor alone first goes on depositing at 100 °C in rev-vdW-DF2. Only bare C atoms and chains become graphite, so any other fragments can jam the face, and delay that by over 100 K. ", "rev-vdW-DF2": 0.0, "r²SCAN+rVV10": 0.0, "optB88-vdW": 0.0, "RPBE": 0.0}]}]}